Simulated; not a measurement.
{"reaction": "Pt(CH3)2(cod) + BCl3 → Pt(CH3)(cod)Cl + BCl2CH3", "what": "Exchange of ligands in the gas: CH3 on Pt changes places with Cl on the B of BCl3.", "abbreviations": {"cod": "1,5-cyclooctadiene, C8H12"}, "about": "One reaction of two uncharged molecules in the gas. The first is a precursor for atomic layer or chemical vapour deposition, a fragment of one or the product of its earlier exchanges, and the other a co-reactant, etchant, by-product or radical that it may meet. Such reactions run where doses overlap, and are only analogues of those on a surface. The reaction was listed by rule, so the same pair may react faster in another way, and its molecules may never have been made. Each is taken as a monomer, though some, such as BH3 and many of Al's, dimerise. Formulas show which atoms are joined, and no multiple bonds.", "method": {"program": "PySCF 2.15.1, in Gaussian basis sets with density fitting. Elements beyond Kr have scalar-relativistic core potentials, and lighter ones no relativity.", "search": "The learned potential OrbMol-v2 searched each molecule's shapes, conformers and spins. It sought the path from random guesses with the bonds half made, and by drawing the free molecules together, and followed each saddle down on both sides. Isomers of one complex are taken to interconvert freely.", "structures": "The lowest few forms of each molecule and the lowest path's saddles were relaxed in ωB97X-D3(BJ), in def2-TZVP with def2-SVP on C and H. So were that path's intermediates, and the reactants' complex and the deepest one where the potential binds them by over 34 kJ/mol, in one whole spin. That functional also gave the harmonic vibrations (by finite differences), the dipoles, the Mayer bond orders and the Hirshfeld charges, whose free atoms are spherical, spin-restricted Hartree–Fock ones.", "energies": "Single points on those structures in def2-TZVPD, with no counterpoise correction. ωB97M-V is the main method, and each molecule has the spin that is lowest in it. Open shells are unrestricted, and so is a singlet saddle, pair's complex or molecule with a partly filled d shell, where ωB97X-D3(BJ) finds that lower. Those states were tested for stability only in that functional, from which the others start. The d⁰ molecules of Cr, Ru and Os were tested too, unless a doubt says otherwise, but are taken as open shells only where all four functionals prefer that by 8 kJ/mol or more, since exact exchange favours it. Other singlet molecules are restricted and untested. r²SCAN has no exact exchange, and usually puts barriers too low. Spin–orbit coupling is left out, but for the levels of free O, OH and halogen atoms, which are from separate first-order PBE0 runs in our DFT code.", "thermal_terms": "Ideal gases at 1 bar, of rigid rotors with unscaled harmonic vibrations, each in one conformer. The entropy of modes under about 100 cm⁻¹ is damped by Grimme's formula. All the methods share these terms.", "rates": "Transition-state theory from the free reactants over each saddle, with Eckart's tunnelling. That is in series with their meeting, as hard spheres 5 Å across, and with the products' parting, by detailed balance with such a meeting (or for a single product, with its falling apart at kT/h). They're forward rates, in the limit of high pressure, with any complex in a steady state. An error of 10 kJ/mol changes one eightfold at 300 °C. The shared entropies' error can be tenfold too, and isn't in the spread."}, "known_errors": ["Against measurements on small molecules, ωB97M-V missed three of our five marks. Its reaction enthalpies are off by 7 kJ/mol on average (8%) in 27 cases with no transition metal, which passed, and by 20 (24%) in 14 with one, which missed. Its 16 rates of abstraction are off threefold on average, which passed. Its 12 other rates are off twentyfold, and their changes between like cases by 106%, which missed. The worst are its only two of transition metals: Ti(NMe2)4 with NH3 is ten million times too slow, for no known reason, and Fe(CO)4 with H2, which changes spin, 20,000 times too fast. Its 20 activation energies are off by 7 kJ/mol (42%), which missed. In that order CCSD(T), which lacks that Ti case, is off by 6%, 16%, elevenfold, eightfold and 21%. Four more cases have no calculated rate. Nearly all the rates are of silanes and germanes, and none is of Mo, W, Ru, Rh or Ir, nor of an exchange between centres, a silylation, an addition to an oxo or a transfer of O.", "In 47 random cases with a rate, most of them small, a separate search from other random starts gave one over ten times higher in 1 (2%), by 300,000 times, and over ten times lower in 2.", "DFT refines only the potential's lowest saddle for a stage, unless that fails. "], "molecules": {"Pt(CH3)2(cod)": {"spin": "singlet", "reacting_bonds": ["Pt–C 2.06 Å, order 0.93"], "charges_e": ["Pt +0.36"], "dipole_D": 3.82, "symmetry_number": 2}, "BCl3": {"spin": "singlet", "reacting_bonds": ["B–Cl 1.74 Å, order 1.33"], "charges_e": ["B +0.16"], "dipole_D": 0.0, "symmetry_number": 6}, "Pt(CH3)(cod)Cl": {"spin": "singlet", "reacting_bonds": ["Pt–Cl 2.31 Å, order 0.78"], "charges_e": ["Pt +0.39"], "dipole_D": 6.58, "symmetry_number": 1}, "BCl2CH3": {"spin": "singlet", "reacting_bonds": ["B–C 1.56 Å, order 1.21"], "charges_e": ["B +0.18"], "dipole_D": 1.52, "symmetry_number": 2}}, "reaction_enthalpy_at_298_K_kJ_mol": {"ωB97M-V": -62.2, "PW6B95-D3(BJ)": -63.9, "PBE0-D3(BJ)": -63.3, "r²SCAN-D4": -62.1, "range": "1.8 kJ/mol, 3% of their mean size", "signs": "agree"}, "of_which_zero_point_kJ_mol": 2.3, "reaction_entropy_at_298_K_J_mol_K": 18.7, "ωB97M-V_reaction_free_energy_at_1_bar_kJ_mol": {"100 °C": -68.8, "200 °C": -70.0, "300 °C": -71.0, "400 °C": -71.9}, "paths": [{"whole_spin": "singlet", "tries": 312, "path": "The lowest found. A lower one may exist.", "stages": [{"saddle_between": "the reactants' complex and the products' complex, by descents on the potential, whose saddle is like this one", "imaginary_mode_cm-1": "77i", "enthalpy_over_the_free_reactants_at_298_K_kJ_mol": {"ωB97M-V": 13.6, "PW6B95-D3(BJ)": 14.7, "PBE0-D3(BJ)": 10.6, "r²SCAN-D4": 22.2, "range": "11.6 kJ/mol, 76% of their mean size", "signs": "agree"}, "of_which_zero_point_kJ_mol": 6.3, "entropy_at_298_K_J_mol_K": -188.9, "parting": ["Pt–C 2.46 Å, order 0.25", "B–Cl 1.89 Å, order 0.99"], "forming": ["Pt–Cl 3.66 Å, order 0.10", "B–C 1.62 Å, order 1.03"], "charge_on_the_first_reactants_atoms_e": 0.57, "structure_Å": "Pt 0.00 0.00 0.00; C 1.53 0.92 -1.68; H 1.35 -0.14 -1.32; H 0.81 1.70 -1.40; H 1.43 0.77 -2.77; C -1.46 0.88 -1.12; H -1.31 0.61 -2.18; H -2.48 0.58 -0.82; H -1.39 1.98 -1.04; C -1.45 -1.05 1.14; H -2.33 -1.13 0.50; C -1.22 0.23 1.70; H -1.95 1.01 1.46; C -0.34 0.54 2.90; H -0.95 0.46 3.82; H -0.05 1.60 2.81; C 0.92 -0.32 3.01; H 0.71 -1.27 3.51; H 1.65 0.21 3.64; C 1.58 -0.58 1.67; H 2.42 0.07 1.40; C 1.37 -1.67 0.86; H 2.11 -1.83 0.06; C 0.40 -2.81 1.11; H 0.88 -3.56 1.75; H 0.22 -3.30 0.14; C -0.94 -2.36 1.71; H -0.88 -2.28 2.81; H -1.69 -3.14 1.51; Cl 4.07 -0.12 -0.85; B 3.00 1.38 -1.18; Cl 2.78 2.35 0.43; Cl 3.78 2.47 -2.44"}], "lowest_complexes_found": [{"what": "the products' complex", "enthalpy_over_the_free_reactants_at_298_K_kJ_mol": {"ωB97M-V": -91.9, "PW6B95-D3(BJ)": -91.5, "PBE0-D3(BJ)": -88.9, "r²SCAN-D4": -85.4, "range": "6.5 kJ/mol, 7% of their mean size", "signs": "agree"}, "entropy_at_298_K_J_mol_K": -150.7, "parting": ["Pt–C 4.65 Å, order 0.00", "B–Cl 3.19 Å, order 0.06"], "forming": ["Pt–Cl 2.32 Å, order 0.73", "B–C 1.55 Å, order 1.27"], "charge_on_the_first_reactants_atoms_e": 0.29}]}], "rates": {"°C": [100, 200, 300, 400], "log10_rate_constant_cm3_per_molecule_and_s": {"ωB97M-V": [-18.3, -17.8, -17.5, -17.2], "PW6B95-D3(BJ)": [-18.4, -17.9, -17.6, -17.3], "PBE0-D3(BJ)": [-17.9, -17.5, -17.2, -17.0], "r²SCAN-D4": [-19.5, -18.7, -18.2, -17.9], "range": [1.6, 1.2, 1.0, 0.9]}, "ωB97M-V_log10_chance_per_collision": [-8.7, -8.2, -7.9, -7.7], "ωB97M-V_limited_at_300_°C_by": "a saddle", "ωB97M-V_tunnelling_factor_at_the_highest_saddle": [1.0, 1.0, 1.0, 1.0]}, "doubts": ["Some of these results are doubtful; see the notes after them."], "notes_on_the_results": {"doubts": ["Only one of the two searches found the lowest saddle, and it found no other near it. So this pair's saddles are easily missed, and a far lower one may exist."]}, "run_times": ["search over shapes, conformers and spins, with the learned potential OrbMol-v2, 2 runs (26 to 29 atoms): 125 to 180 s each on 16 vCPUs (AMD EPYC).", "ωB97X-D3(BJ) relaxations and vibrations, and single points in four functionals, in PySCF, 2 runs (26 to 29 atoms): 2,224 to 2,460 s each on 8 vCPUs (AMD EPYC).", "search over shapes, conformers and spins, with the learned potential OrbMol-v2, 2 runs (4 to 7 atoms): 11 to 15 s each on 4 vCPUs (AMD EPYC).", "ωB97X-D3(BJ) relaxations and vibrations, and single points in four functionals, in PySCF, 2 runs (4 to 7 atoms): 66 to 125 s each on 4 vCPUs (AMD EPYC).", "search for a reaction's path, with the learned potential OrbMol-v2, 2 runs (33 atoms): 5,243 to 5,478 s each on 16 vCPUs (AMD EPYC).", "ωB97X-D3(BJ) saddle search and vibrations, and single points in four functionals, in PySCF (33 atoms): 5,646 s on 16 vCPUs (AMD EPYC).", "ωB97X-D3(BJ) relaxation of a complex, its vibrations, and single points in four functionals, in PySCF (33 atoms): 5,993 s on 16 vCPUs (AMD EPYC)."]}